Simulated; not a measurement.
{"series": "Core-level shifts of the host's atoms around a guest on a site of N next to Mg on a site of Ga in wurtzite GaN", "what_changes": "the guest and the charge, and with them at times the shape or the kind of site", "about": "These values are gathered from the members' own records, and the series may have further members that aren't given here. A pair of members is compared in the methods that have both. The methods disagree on it if two put it in opposite orders, each by more than any stated margin, and it's otherwise too close to tell if one is within that margin. Signs are counted likewise. A percentage is null where the mean size is within the margin. Agreement between methods doesn't show that they're right.", "quantities": [{"quantity": "the N 1s shift of any N that is bonded to H, or else of the defect's own N, or else of the one whose bonds it changes most, or if our count of bonds finds none, of the one within 5.5 Å that has the largest initial-state shift, against its own site in the perfect crystal (or, if it's on none, the mean of the sites), in eV", "methods_and_checks": ["Each is a ΔSCF shift in VASP, with a whole core hole, on r²SCAN's structure in a cell of 156 sites, and is positive for a higher binding energy. A small v is a vacancy. This method missed its lab check: r²SCAN's shifts of hosts' atoms were a mean 56% off those measured for the same bonds at surfaces, at interfaces and in films, mostly too large at charged defects and too small at neutral ones, and its shifts of guests were 89% off. That of Si–H in silicon had the wrong sign, and no metal's line was checked."], "members": [{"member": "F_N–Mg_Ga(+1)", "note": "The N is on or near a site of its own, 2.0 Å from the nearest part of the defect, and has 3 Ga at 1.91 to 1.92 Å and 1 Mg at 1.99 Å. Another N's initial-state shift in r²SCAN is the other way, +0.67 eV against this one's -0.42.", "r²SCAN": -0.29, "HSE06": -0.3, "PBEsol": -0.29}, {"member": "F_N–Mg_Ga(-1)", "note": "The N is on or near a site of its own, 2.0 Å from the nearest part of the defect, and has 3 Ga at 1.88 to 1.92 Å and 1 Mg at 2.02 Å.", "r²SCAN": -1.14, "HSE06": -1.17, "PBEsol": -1.12}], "agreement": {"margin": 0.1, "all methods": {"on_each_member's_sign": {"agree": 2, "disagree": 0}, "on_each_pair's_order": {"agree": 1, "disagree": 0}}, "HSE06 against r²SCAN": {"on_each_member's_sign": {"agree": 2, "disagree": 0}, "on_each_pair's_order": {"agree": 1, "disagree": 0}, "mean_difference": -0.02, "mean_absolute_difference_as_percent_of_the_mean_size": 2.8, "mean_absolute_difference_in_changes_between_members_as_percent_of_their_mean_size": 2.4}, "PBEsol against r²SCAN": {"on_each_member's_sign": {"agree": 2, "disagree": 0}, "on_each_pair's_order": {"agree": 1, "disagree": 0}, "mean_difference": 0.01, "mean_absolute_difference_as_percent_of_the_mean_size": 1.4, "mean_absolute_difference_in_changes_between_members_as_percent_of_their_mean_size": 2.4}}}]}